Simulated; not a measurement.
{"series": "Adsorption of the monoaminosilanes on a free monolayer of MoS₂, with one top S in 16 missing", "what_changes": "the amino group", "about": "These values are gathered from the members' own records, and the series may have further members that aren't given here. A pair of members is compared in the methods that have both. The methods disagree on it if two put it in opposite orders, each by more than any stated margin, and it's otherwise too close to tell if one is within that margin. Signs are counted likewise. A percentage is null where the mean size is within the margin. Agreement between methods doesn't show that they're right.", "quantities": [{"quantity": "adsorption energy, in eV", "methods_and_checks": ["Plane-wave PAW DFT, with one adsorbate in a periodic slab's cell. A learned potential proposed the poses, r²SCAN+rVV10 relaxed the best, and the other functionals took its lowest structure, which they relaxed again on metals and left as it was elsewhere, so another form may be lower in them. Each value is for the lowest structure found in which the adsorbate stays whole, counted from the clean slab and the free adsorbate, and is negative for binding. A member that reacted in every start, or in effect in its lowest structure, is missing. Reactions weren't searched for and no barrier was calculated, so a member with no remark on a lower product may be only metastable too. Members can also differ in their cell, as each one's coverage shows, and unlike surfaces in their slab's thickness and in how fully they're ended."], "members": [{"member": "SiH3(NMe2)", "note": "0.7 per nm²; no bond to the surface; its class is unchecked against measurements", "r²SCAN+rVV10": -0.47, "rev-vdW-DF2": -0.47, "RPBE-D3": -0.51, "HSE06-D3": -0.65, "ωB97M-V": -0.56}, {"member": "SiH3(NiPr2)", "note": "0.7 per nm²; no bond to the surface; its class is unchecked against measurements", "r²SCAN+rVV10": -0.54, "rev-vdW-DF2": -0.53, "RPBE-D3": -0.6, "HSE06-D3": -0.79, "ωB97M-V": -0.69}, {"member": "SiH3(NSi2H6)", "note": "0.7 per nm²; no bond to the surface; its class is unchecked against measurements", "r²SCAN+rVV10": -0.5, "rev-vdW-DF2": -0.51, "RPBE-D3": -0.59, "HSE06-D3": -0.84, "ωB97M-V": -0.65}], "agreement": {"margin": 0.05, "all methods": {"on_each_member's_sign": {"agree": 3, "disagree": 0}, "on_each_pair's_order": {"agree": 1, "disagree": 0, "too_close_to_tell": 2}}, "rev-vdW-DF2 against r²SCAN+rVV10": {"on_each_member's_sign": {"agree": 3, "disagree": 0}, "on_each_pair's_order": {"agree": 1, "disagree": 0, "too_close_to_tell": 2}, "mean_difference": 0.0, "mean_absolute_difference_as_percent_of_the_mean_size": 1.3, "mean_absolute_difference_in_changes_between_members_as_percent_of_their_mean_size": null}, "RPBE-D3 against r²SCAN+rVV10": {"on_each_member's_sign": {"agree": 3, "disagree": 0}, "on_each_pair's_order": {"agree": 1, "disagree": 0, "too_close_to_tell": 2}, "mean_difference": -0.0633, "mean_absolute_difference_as_percent_of_the_mean_size": 12.6, "mean_absolute_difference_in_changes_between_members_as_percent_of_their_mean_size": null}, "HSE06-D3 against r²SCAN+rVV10": {"on_each_member's_sign": {"agree": 3, "disagree": 0}, "on_each_pair's_order": {"agree": 1, "disagree": 0, "too_close_to_tell": 2}, "mean_difference": -0.257, "mean_absolute_difference_as_percent_of_the_mean_size": 51.0, "mean_absolute_difference_in_changes_between_members_as_percent_of_their_mean_size": null}, "ωB97M-V against r²SCAN+rVV10": {"on_each_member's_sign": {"agree": 3, "disagree": 0}, "on_each_pair's_order": {"agree": 1, "disagree": 0, "too_close_to_tell": 2}, "mean_difference": -0.13, "mean_absolute_difference_as_percent_of_the_mean_size": 25.8, "mean_absolute_difference_in_changes_between_members_as_percent_of_their_mean_size": null}}}]}